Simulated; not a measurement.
{"material": "Pm-3m PdCu₃(100) on P6₃/mmc GaS(0001)", "family": "metals on semiconductors and insulators", "design": {"substrate": "GaS", "film": "PdCu3", "fit": 1}, "method": "One abrupt interface between two stoichiometric slabs in vacuum, at 0 K, with the film strained to the substrate. Indices are on the axes of each space group's standard setting. Each crystal was relaxed beforehand in r²SCAN+rVV10 in VASP. The learned potential PET-MAD ranked its faces and endings, and with D3 chose the arrangement, and but for magnetic metals and some other magnets set the film's thinning and inner displacements and each slab's far face, which DFT holds as they are. r²SCAN+rVV10 in our DFT code (PAW, 480 eV, dipole correction) relaxed up to 6 Å on each side of the interface, and the same atoms of each slab alone, for up to three pairs of endings. The values are those of the pair with the highest work of separation less the cost of its two cuts, which is the potential's less what the bare slabs gain in DFT. Band edges are those of the unstrained bulk crystals in HSE06, plus any spin–orbit shift from r²SCAN in VASP, lined up by the atoms' potentials in each slab's middle, and followed to the interface along any field there.", "check_against_measurements": {"summary": "The barriers were compared with published measurements on 249 pairs, whatever face was measured and with a pair's two barriers related by its measured gap, and were 0.45 eV off for electrons and 0.53 for holes (root mean square), with the largest misses on wide gaps. Their differences between two substrates under one metal beat predicting none, though for electrons only narrowly without the gaps of over 5 eV, but those between two metals on one substrate didn't: they were 0.44 eV off against 0.38, though 70% of those measured at 0.2 eV or more had the right sign. The works were compared with those of 62 pairs, mostly from liquid drops on ceramics or glass and then raised by 28% (the median by which the solid metals' calculated surface energies exceed their liquids' measured surface tensions), and were 0.76 J/m² too high on average, most of all on nitrides, SiC and diamond, and their differences were worse than predicting none (1.04 against 0.54 J/m²). The dipole is unchecked. Where two metals' barriers were calculated to differ by 0.65 eV or more, the measured difference was typically a third of that, so a ranking of metals is the calculation's, and may not hold in real contacts. The 25 electron barriers that were calculated at 0.6 eV or less, with 1.5 eV or more for holes, were 0.5 eV too low on average. About a fifth of the library was added after this comparison: most of its magnets, ordered alloys and semimetals, every crystal of over 24 atoms, and those with Pr, Nd or a noble gas. Eleven electron barriers with those metals, seven of them Cr's, were then 0.77 eV off, or 0.43 without Cr on BN, which was 2.2 eV too low. Three more were stopped unfinished.", "properties": {"electron barrier": {"bar": "missed, with an error in a change of substrate of 0.63 eV, against a bar of 0.40 and 1.31 for predicting no change", "least_change_taken_as_resolved": "0.65 eV"}, "hole barrier": {"bar": "missed, with an error in a change of substrate of 0.80 eV, against a bar of 0.40 and 1.71 for predicting no change", "least_change_taken_as_resolved": "0.8 eV"}}, "failed": {"a barrier's change between two metals on one substrate": "an error of 0.44 eV, against a bar of 0.40 and 0.38 for predicting no change", "work of separation": "an error in a change of 1.04 J/m², against a bar of 0.45 and 0.54 for predicting no change"}}, "known_limit": "Against measurements of liquid metals on crystals with a gap, this method's works of separation did worse than predicting no change. They are those of ideal, clean faces, and can be many times the measured ones, above all on diamond, SiC and nitrides.", "warnings": ["Nothing tests how far the two crystals would react in time, or whether this interface could be grown. Other faces, endings or oxygen contents can give very different values."], "substrate": {"formula": "GaS", "space_group": "P6_3/mmc", "lattice_lengths_A": [3.578, 3.578, 15.471], "face": "(0001)", "cells_in_the_ending": 1, "outer_planes_before_relaxing": "S, Ga at 1.1 Å", "on_the_relaxed_bare_face": "each element's outermost atom lies at a depth of 0.0 Å for S and 1.1 Å for Ga", "hse06_gap_eV": 2.28, "r2scan_rvv10_gap_without_spin_orbit_coupling_eV": 1.82, "spin_orbit_coupling_included": true, "bare_ionisation_energy_eV": 6.06, "bare_electron_affinity_eV": 3.79}, "film": {"formula": "PdCu3", "space_group": "Pm-3m", "lattice_lengths_A": [3.665, 3.665, 3.665], "face": "(100)", "cells_in_the_ending": 1, "outer_planes_before_relaxing": "PdCu, Cu₂ at 1.8 Å", "on_the_relaxed_bare_face": "each element's outermost atom lies at a depth of 0.0 Å for Pd and 0.1 Å for Cu", "note": "The lattice lengths are the unstrained crystal's, and the bare levels the strained film's.", "bare_work_function_eV": 4.93}, "fit": "5 cells of PdCu₃(100) on 6 of GaS(0001), with [010] along [11-20], in 66.5 Å² and 152 atoms; the film is strained by +1.5% and −2.4% in the plane and +0.9% along its normal", "values": {"electron_barrier_eV": 0.55, "hole_barrier_eV": 1.73, "work_of_separation_J_per_m2": 0.87, "shortest_distance_across_A": 2.38, "interface_dipole_eV": 0.6}, "standard_errors": {}, "definitions": {"electron_barrier_eV": "The substrate's conduction edge less the Fermi level.", "hole_barrier_eV": "The Fermi level less the substrate's valence edge.", "work_of_separation_J_per_m2": "The energy to part the interface into two relaxed slabs, with the film still strained.", "shortest_distance_across_A": "The shortest distance between an atom of the substrate and one of the film.", "interface_dipole_eV": "How far joining raises the film's levels against the substrate's, from where a common vacuum level puts them."}, "search": ["the learned potential PET-MAD, with D3's dispersion, relaxed 32 placings of 2 pairs of endings, and has a work of separation of 1.05 J/m² for this one", "GaS ends, before relaxing and in one cell of its face, in S, Ga at 1.1 Å", "PdCu₃ ends, before relaxing and in one cell of its face, in PdCu, Cu₂ at 1.8 Å"], "other_endings": ["in the same DFT with PdCu₃ ending in Cu₂, PdCu at 1.8 Å, which ranks 0.12 J/m² behind: electron barrier 0.44 eV, hole barrier 1.84 eV, dipole +0.42 eV and work of separation 0.75 J/m², with a bare work function of 4.64 eV for PdCu₃ and Cu–S nearest across (its joined cell's furthest atom, of Cu, moved 0.13 Å)"], "bonding": "shortest distance across 2.38 Å (Pd–S, the film's atom first); contacts within 1.17 times their covalent radii and 0.7 Å of both atoms' shortest: Pd–S 7.5 per nm² at 2.38–2.58 Å, Cu–S 4.5 per nm² at 2.40–2.66 Å", "structure": {"cell_A": [[3.578, 0.0, 0.0], [0.0, 18.594, 0.0], [0.0, 0.0, 50.4]], "symbols": "S Ga Ga S S Ga Ga S S Ga Ga S S Ga Ga S S Ga Ga S S Ga Ga S S Ga Ga S S Ga Ga S S Ga Ga S S Ga Ga S S Ga Ga S S Ga Ga S S Ga Ga S S Ga Ga S S Ga Ga S S Ga Ga S S Ga Ga S S Ga Ga S Cu Cu Pd Cu Cu Cu Pd Cu Cu Cu Pd Cu Cu Cu Pd Cu Cu Cu Pd Cu Cu Cu Pd Cu Cu Cu Pd Cu Cu Cu Pd Cu Cu Cu Pd Cu Cu Cu Pd Cu Cu Cu Pd Cu Cu Cu Pd Cu Cu Cu Pd Cu Cu Cu Pd Cu Cu Cu Pd Cu Cu Cu Pd Cu Cu Cu Pd Cu Cu Cu Pd Cu Cu Cu Pd Cu Cu Cu Pd Cu", "substrate_atoms": 72, "positions_from_the_learned_potential_A": [[0.0, 2.07, 7.62], [1.79, 1.04, 8.7], [1.79, 1.03, 11.15], [0.0, 2.07, 12.23], [1.79, 1.03, 15.38], [0.0, 2.07, 16.45], [0.0, 2.07, 18.89], [1.79, 1.03, 19.96], [0.0, 2.07, 23.11], [1.78, 1.03, 24.17], [1.78, 1.02, 26.61], [3.55, 2.07, 27.7], [1.79, 5.17, 7.62], [3.58, 4.13, 8.7], [0.0, 4.13, 11.15], [1.79, 5.16, 12.23], [0.0, 4.13, 15.38], [1.79, 5.16, 16.45], [1.79, 5.16, 18.89], [0.0, 4.13, 19.96], [1.79, 5.16, 23.11], [0.01, 4.14, 24.17], [0.04, 4.14, 26.62], [1.85, 5.16, 27.75], [0.0, 8.27, 7.62], [1.79, 7.23, 8.7], [1.79, 7.23, 11.15], [3.58, 8.26, 12.23], [1.79, 7.23, 15.38], [3.58, 8.26, 16.45], [3.58, 8.26, 18.89], [1.79, 7.23, 19.96], [3.58, 8.26, 23.11], [1.79, 7.23, 24.18], [1.81, 7.23, 26.65], [0.01, 8.27, 27.79], [1.79, 11.37, 7.62], [3.58, 10.33, 8.7], [0.0, 10.33, 11.15], [1.79, 11.36, 12.23], [3.58, 10.33, 15.38], [1.79, 11.36, 16.45], [1.79, 11.36, 18.89], [3.58, 10.33, 19.96], [1.79, 11.36, 23.11], [3.57, 10.33, 24.17], [3.56, 10.31, 26.63], [1.74, 11.36, 27.75], [0.0, 14.47, 7.62], [1.79, 13.43, 8.7], [1.79, 13.43, 11.15], [3.58, 14.46, 12.23], [1.79, 13.43, 15.38], [3.58, 14.46, 16.45], [3.58, 14.46, 18.89], [1.79, 13.43, 19.96], [3.58, 14.46, 23.11], [1.79, 13.43, 24.17], [1.8, 13.42, 26.63], [0.03, 14.43, 27.78], [1.79, 17.56, 7.62], [3.58, 16.53, 8.7], [0.0, 16.53, 11.15], [1.79, 17.56, 12.23], [0.0, 16.53, 15.38], [1.79, 17.56, 16.45], [1.79, 17.56, 18.89], [0.0, 16.53, 19.96], [1.79, 17.56, 23.11], [0.0, 16.53, 24.18], [0.04, 16.51, 26.65], [1.83, 17.55, 27.75], [2.8, 11.35, 42.75], [1.01, 13.21, 42.78], [2.8, 13.21, 40.98], [1.01, 11.35, 40.97], [2.8, 11.35, 39.14], [1.02, 13.21, 39.14], [2.81, 13.21, 37.32], [1.02, 11.35, 37.32], [2.81, 11.35, 35.47], [1.02, 13.21, 35.47], [2.81, 13.2, 33.63], [1.03, 11.35, 33.65], [2.83, 11.35, 31.78], [1.03, 13.19, 31.8], [2.83, 13.25, 29.93], [1.05, 11.35, 30.03], [2.8, 7.63, 42.75], [1.01, 9.49, 42.78], [2.8, 9.49, 40.98], [1.01, 7.63, 40.97], [2.8, 7.63, 39.14], [1.02, 9.49, 39.14], [2.81, 9.49, 37.32], [1.02, 7.63, 37.32], [2.81, 7.63, 35.47], [1.02, 9.49, 35.47], [2.81, 9.5, 33.63], [1.01, 7.64, 33.66], [2.79, 7.63, 31.83], [1.03, 9.52, 31.8], [2.83, 9.45, 29.94], [1.0, 7.61, 30.12], [2.8, 3.91, 42.75], [1.01, 5.77, 42.78], [2.8, 5.77, 40.98], [1.01, 3.91, 40.97], [2.8, 3.91, 39.14], [1.02, 5.77, 39.14], [2.81, 5.77, 37.32], [1.02, 3.91, 37.32], [2.81, 3.91, 35.47], [1.02, 5.77, 35.47], [2.8, 5.78, 33.65], [1.02, 3.92, 33.67], [2.8, 3.91, 31.86], [0.98, 5.78, 31.83], [2.76, 5.74, 29.96], [1.01, 3.9, 30.15], [2.8, 0.19, 42.75], [1.01, 2.05, 42.78], [2.8, 2.05, 40.98], [1.01, 0.19, 40.97], [2.8, 0.19, 39.14], [1.02, 2.05, 39.14], [2.81, 2.05, 37.32], [1.02, 0.19, 37.32], [2.81, 0.19, 35.47], [1.02, 2.05, 35.47], [2.81, 2.05, 33.66], [1.02, 0.19, 33.67], [2.8, 0.2, 31.86], [1.04, 2.05, 31.84], [2.84, 2.05, 29.97], [1.01, 0.2, 30.15], [2.8, 15.07, 42.75], [1.01, 16.92, 42.78], [2.8, 16.93, 40.98], [1.01, 15.07, 40.97], [2.8, 15.07, 39.14], [1.02, 16.93, 39.14], [2.81, 16.93, 37.32], [1.02, 15.07, 37.32], [2.81, 15.07, 35.47], [1.02, 16.93, 35.47], [2.8, 16.92, 33.65], [1.01, 15.06, 33.65], [2.79, 15.08, 31.83], [0.98, 16.92, 31.82], [2.75, 16.95, 29.95], [1.0, 15.09, 30.11]], "relaxed_positions_A": [[0.0, 2.07, 7.62], [1.79, 1.04, 8.7], [1.79, 1.03, 11.15], [0.0, 2.07, 12.23], [1.79, 1.03, 15.38], [0.0, 2.07, 16.45], [0.0, 2.07, 18.89], [1.79, 1.03, 19.96], [0.0, 2.07, 23.11], [1.78, 1.03, 24.18], [1.78, 1.02, 26.61], [3.55, 2.08, 27.71], [1.79, 5.17, 7.62], [3.58, 4.13, 8.7], [0.0, 4.13, 11.15], [1.79, 5.16, 12.23], [0.0, 4.13, 15.38], [1.79, 5.16, 16.45], [1.79, 5.16, 18.89], [0.0, 4.13, 19.96], [1.79, 5.16, 23.11], [0.01, 4.13, 24.18], [0.04, 4.16, 26.62], [1.86, 5.2, 27.75], [0.0, 8.27, 7.62], [1.79, 7.23, 8.7], [1.79, 7.23, 11.15], [3.58, 8.26, 12.23], [1.79, 7.23, 15.38], [3.58, 8.26, 16.45], [3.58, 8.26, 18.89], [1.79, 7.23, 19.96], [3.58, 8.26, 23.11], [1.79, 7.23, 24.19], [1.79, 7.27, 26.63], [-0.01, 8.3, 27.78], [1.79, 11.37, 7.62], [3.58, 10.33, 8.7], [0.0, 10.33, 11.15], [1.79, 11.36, 12.23], [3.58, 10.33, 15.38], [1.79, 11.36, 16.45], [1.79, 11.36, 18.89], [3.58, 10.33, 19.96], [1.79, 11.36, 23.11], [3.58, 10.33, 24.18], [3.56, 10.34, 26.61], [1.75, 11.38, 27.74], [0.0, 14.47, 7.62], [1.79, 13.43, 8.7], [1.79, 13.43, 11.15], [3.58, 14.46, 12.23], [1.79, 13.43, 15.38], [3.58, 14.46, 16.45], [3.58, 14.46, 18.89], [1.79, 13.43, 19.96], [3.58, 14.46, 23.11], [1.79, 13.43, 24.18], [1.79, 13.44, 26.61], [0.01, 14.43, 27.77], [1.79, 17.56, 7.62], [3.58, 16.53, 8.7], [0.0, 16.53, 11.15], [1.79, 17.56, 12.23], [0.0, 16.53, 15.38], [1.79, 17.56, 16.45], [1.79, 17.56, 18.89], [0.0, 16.53, 19.96], [1.79, 17.56, 23.11], [0.0, 16.52, 24.19], [0.04, 16.51, 26.63], [1.84, 17.55, 27.75], [2.8, 11.35, 42.81], [1.01, 13.21, 42.84], [2.8, 13.21, 41.05], [1.01, 11.35, 41.04], [2.79, 11.35, 39.2], [1.01, 13.21, 39.2], [2.8, 13.21, 37.38], [1.01, 11.35, 37.38], [2.8, 11.35, 35.54], [1.01, 13.21, 35.54], [2.81, 13.2, 33.68], [1.02, 11.35, 33.69], [2.83, 11.35, 31.8], [1.03, 13.19, 31.82], [2.83, 13.25, 29.93], [1.05, 11.35, 30.04], [2.8, 7.63, 42.81], [1.01, 9.49, 42.84], [2.8, 9.49, 41.05], [1.01, 7.63, 41.04], [2.79, 7.63, 39.2], [1.01, 9.49, 39.2], [2.8, 9.49, 37.38], [1.01, 7.63, 37.38], [2.8, 7.63, 35.54], [1.01, 9.49, 35.54], [2.81, 9.5, 33.68], [1.01, 7.64, 33.7], [2.79, 7.62, 31.86], [1.03, 9.51, 31.82], [2.82, 9.44, 29.94], [0.99, 7.61, 30.14], [2.8, 3.91, 42.81], [1.01, 5.77, 42.84], [2.8, 5.77, 41.05], [1.01, 3.91, 41.04], [2.79, 3.91, 39.2], [1.01, 5.77, 39.2], [2.8, 5.77, 37.38], [1.01, 3.91, 37.38], [2.8, 3.91, 35.54], [1.01, 5.77, 35.54], [2.79, 5.78, 33.7], [1.01, 3.92, 33.71], [2.8, 3.91, 31.89], [0.98, 5.78, 31.86], [2.76, 5.74, 29.97], [1.01, 3.9, 30.18], [2.8, 0.19, 42.81], [1.01, 2.05, 42.84], [2.8, 2.05, 41.05], [1.01, 0.19, 41.04], [2.79, 0.19, 39.2], [1.01, 2.05, 39.2], [2.8, 2.05, 37.38], [1.01, 0.19, 37.38], [2.8, 0.19, 35.54], [1.01, 2.05, 35.54], [2.81, 2.05, 33.71], [1.01, 0.19, 33.71], [2.8, 0.2, 31.89], [1.04, 2.05, 31.87], [2.84, 2.06, 29.98], [1.0, 0.21, 30.18], [2.8, 15.07, 42.81], [1.01, 16.93, 42.84], [2.8, 16.93, 41.05], [1.01, 15.07, 41.04], [2.79, 15.07, 39.2], [1.01, 16.93, 39.2], [2.8, 16.93, 37.38], [1.01, 15.07, 37.38], [2.8, 15.07, 35.54], [1.01, 16.93, 35.54], [2.79, 16.92, 33.7], [1.01, 15.06, 33.7], [2.79, 15.08, 31.85], [0.98, 16.92, 31.85], [2.74, 16.97, 29.96], [1.0, 15.09, 30.13]], "largest_force_eV_per_A": 0.014}, "run_times": ["structure search with the learned potential PET-MAD and D3 (152 atoms): 210 s on 16 vCPUs (AMD EPYC).", "r²SCAN+rVV10 potentials and edges of a bulk crystal in our DFT code (8 atoms): 5 s on 16 vCPUs (AMD EPYC).", "HSE06 band edges of a bulk crystal in our DFT code (8 atoms): 5 s on 16 vCPUs (AMD EPYC).", "r²SCAN+rVV10 relaxation of a slab in our DFT code, 5 runs (72 to 152 atoms): 60 to 2,193 s each on 16 vCPUs (AMD EPYC, Intel Xeon).", "r²SCAN+rVV10 single point of a slab in our DFT code, 2 runs (152 atoms): 437 to 574 s each on 60 vCPUs (Intel Xeon).", "r²SCAN+rVV10 single point of a slab in our DFT code, 3 runs (72 to 80 atoms): 47 to 257 s each on 16 vCPUs (AMD EPYC, Intel Xeon)."]}